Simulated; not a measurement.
{"material": "amorphous Al₅₈Si₄₂ oxide", "family": "silicate, aluminate and oxynitride glasses", "design": {"Al": 58, "Mg": 0, "Sr": 0, "La": 0, "Y": 0, "Sc": 0, "Ta": 0, "Ti": 0, "nitrogen": 0}, "nominal_atomic_percent": {"Al": 21.4, "Si": 15.5, "O": 63.1}, "method": "One small cell of this glass, which a learned potential quenched from the melt. r²SCAN in the DFT code relaxed the atoms without spin, in a cell whose volume the potential had set, and HSE06 was run on the result. A gap lies between a cell's highest filled and lowest empty levels at Γ, so tail and defect states count. The formation energy is from the elements' crystals and O₂ and N₂ molecules, with no correction. The quench is many orders of magnitude faster than any real melt's, and the glass has no hydrogen or pores, so a deposited film may be denser or lighter. This composition may crystallise or unmix when it is really melted.", "check_against_measurements": "None of these values has been checked against measurements.", "atoms_in_the_cell": {"Al": 18, "O": 53, "Si": 13}, "shows_crystalline_order": false, "formation_energy_ev_per_atom": -2.999, "r2scan_gap_ev": 4.276, "hse06_gap_ev": 5.384, "relaxation": {"converged": true, "steps": 5, "energy_change_ev": -0.086, "largest_force_left_ev_per_angstrom": 0.051}, "structure_from_the_learned_potential": {"cubic_cell_side_angstrom": 10.306, "positions_angstrom": {"Al": [[3.583, 9.722, 0.783], [2.791, 7.386, 9.447], [6.683, 1.762, 7.75], [5.316, 9.349, 8.452], [5.8, 6.561, 7.127], [3.737, 2.389, 9.944], [0.07, 7.878, 3.668], [6.981, 7.458, 10.3], [2.721, 5.746, 6.232], [7.99, 10.118, 10.094], [3.126, 2.814, 4.683], [4.987, 5.379, 10.072], [3.531, 1.153, 6.946], [1.168, 1.589, 1.063], [7.413, 2.499, 0.57], [1.136, 0.254, 5.88], [5.027, 1.678, 2.313], [6.896, 3.73, 3.506]], "O": [[6.286, 3.43, 7.397], [8.013, 0.961, 1.288], [1.843, 10.207, 0.795], [6.899, 6.507, 5.818], [8.428, 6.499, 10.274], [3.958, 8.833, 9.559], [9.296, 4.981, 8.294], [0.637, 0.49, 7.523], [4.304, 1.064, 0.712], [5.965, 0.331, 2.891], [4.172, 8.632, 1.97], [0.461, 5.051, 0.08], [3.923, 6.212, 2.939], [0.292, 1.69, 9.896], [8.53, 10.075, 3.482], [9.411, 3.647, 6.054], [6.183, 7.569, 3.481], [2.783, 7.181, 7.735], [1.978, 4.779, 2.193], [0.114, 8.708, 2.131], [6.293, 2.931, 1.959], [1.108, 5.376, 6.707], [4.055, 2.773, 6.288], [9.997, 1.265, 5.066], [5.617, 6.616, 1.005], [2.281, 3.054, 0.485], [2.883, 9.713, 6.588], [7.309, 8.93, 1.227], [8.039, 2.581, 4.103], [7.238, 1.419, 9.391], [8.817, 7.415, 4.22], [5.639, 3.87, 4.719], [1.294, 6.694, 3.729], [0.898, 3.154, 7.862], [6.863, 8.961, 9.16], [2.78, 1.601, 8.588], [5.905, 6.376, 8.899], [5.172, 0.667, 7.705], [3.687, 2.251, 3.183], [8.381, 3.864, 0.252], [7.483, 5.327, 3.392], [2.713, 4.609, 4.701], [1.402, 7.853, 10.263], [5.026, 8.235, 7.074], [3.206, 7.242, 5.365], [0.404, 1.305, 2.572], [7.878, 1.429, 6.554], [3.104, 5.694, 10.174], [2.312, 1.491, 5.533], [9.629, 9.525, 10.049], [0.608, 9.481, 4.495], [4.511, 5.293, 6.744], [4.889, 3.663, 9.915]], "Si": [[7.385, 6.683, 4.256], [7.379, 10.144, 2.35], [4.984, 7.312, 2.418], [2.475, 5.685, 3.42], [1.034, 1.69, 8.488], [5.263, 3.872, 6.263], [0.549, 9.021, 0.629], [0.007, 4.344, 7.21], [10.02, 0.361, 3.657], [3.423, 8.207, 6.597], [8.736, 2.273, 5.501], [9.167, 5.117, 9.922], [1.913, 4.697, 0.614]]}}, "structure_relaxed_by_dft": {"cubic_cell_side_angstrom": 10.306, "positions_angstrom": {"Al": [[3.572, 9.719, 0.79], [2.781, 7.381, 9.442], [6.723, 1.789, 7.756], [5.325, 9.345, 8.456], [5.811, 6.541, 7.124], [3.737, 2.383, 9.948], [0.051, 7.873, 3.667], [6.998, 7.456, 0.022], [2.733, 5.751, 6.226], [7.99, 10.12, 10.108], [3.14, 2.818, 4.692], [4.991, 5.372, 10.073], [3.54, 1.152, 6.951], [1.145, 1.572, 1.051], [7.433, 2.496, 0.588], [1.105, 0.28, 5.877], [5.037, 1.671, 2.333], [6.888, 3.751, 3.497]], "O": [[6.325, 3.448, 7.372], [8.017, 0.948, 1.291], [1.83, 10.197, 0.794], [6.891, 6.456, 5.809], [8.442, 6.5, 10.275], [3.947, 8.84, 9.555], [9.283, 4.988, 8.275], [0.623, 0.486, 7.527], [4.307, 1.062, 0.723], [5.972, 0.324, 2.895], [4.158, 8.615, 1.963], [0.461, 5.026, 0.056], [3.918, 6.197, 2.932], [0.284, 1.718, 9.886], [8.523, 10.076, 3.5], [9.409, 3.696, 6.024], [6.163, 7.572, 3.495], [2.79, 7.178, 7.728], [1.944, 4.786, 2.192], [0.091, 8.671, 2.116], [6.286, 2.929, 1.957], [1.119, 5.399, 6.709], [4.091, 2.75, 6.279], [10.011, 1.307, 5.057], [5.628, 6.602, 1.017], [2.286, 3.04, 0.498], [2.907, 9.715, 6.602], [7.329, 8.916, 1.246], [7.995, 2.582, 4.124], [7.247, 1.425, 9.401], [8.802, 7.423, 4.237], [5.614, 3.883, 4.698], [1.292, 6.694, 3.767], [0.882, 3.157, 7.831], [6.861, 8.952, 9.182], [2.776, 1.613, 8.586], [5.9, 6.365, 8.897], [5.193, 0.678, 7.72], [3.685, 2.226, 3.197], [8.376, 3.869, 0.236], [7.481, 5.343, 3.364], [2.715, 4.613, 4.694], [1.387, 7.825, 10.259], [5.046, 8.228, 7.076], [3.244, 7.244, 5.36], [0.373, 1.309, 2.559], [7.942, 1.455, 6.595], [3.11, 5.683, 10.171], [2.305, 1.506, 5.556], [9.625, 9.522, 10.035], [0.601, 9.501, 4.486], [4.509, 5.276, 6.747], [4.889, 3.655, 9.906]], "Si": [[7.38, 6.678, 4.256], [7.384, 10.138, 2.356], [4.978, 7.306, 2.429], [2.461, 5.69, 3.423], [1.021, 1.702, 8.473], [5.283, 3.869, 6.25], [0.531, 8.996, 0.622], [0.006, 4.365, 7.19], [9.999, 0.382, 3.669], [3.445, 8.2, 6.6], [8.744, 2.314, 5.5], [9.165, 5.116, 9.894], [1.906, 4.683, 0.612]]}}, "run_times": ["a learned potential's quench at 7 K/ps in LAMMPS, 4 melts to a run, 4 runs (401 atoms): 2,951 to 3,167 s each on 4 vCPUs (Intel Xeon).", "a learned potential's quench of 6 small cells in LAMMPS (84 atoms): 207 s on 4 vCPUs (AMD EPYC).", "r²SCAN relaxation, 6 runs (84 atoms): 24 to 88 s each on 16 vCPUs (Intel Xeon).", "r²SCAN single point, 6 runs (84 atoms): 7 to 12 s each on 16 vCPUs (Intel Xeon).", "HSE06 single point, 6 runs (84 atoms): 19 to 33 s each on 16 vCPUs (Intel Xeon)."]}